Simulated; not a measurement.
{"material": "R-3m Bi(0001) on P-3m1 CaMg₂As₂(0001)", "family": "metals on semiconductors and insulators", "design": {"substrate": "CaMg2As2", "film": "Bi", "fit": 1}, "method": "One abrupt interface between two stoichiometric slabs in vacuum, at 0 K, with the film strained to the substrate. Indices are on the axes of each space group's standard setting. Each crystal was relaxed beforehand in r²SCAN+rVV10 in VASP. The learned potential PET-MAD ranked its faces and endings, and with D3 chose the arrangement, and but for magnetic metals and some other magnets set the film's thinning and inner displacements and each slab's far face, which DFT holds as they are. r²SCAN+rVV10 in our DFT code (PAW, 480 eV, dipole correction) relaxed up to 6 Å on each side of the interface, and the same atoms of each slab alone, for up to three pairs of endings. The values are those of the pair with the highest work of separation less the cost of its two cuts, which is the potential's less what the bare slabs gain in DFT. Band edges are those of the unstrained bulk crystals in HSE06, plus any spin–orbit shift from r²SCAN in VASP, lined up by the atoms' potentials in each slab's middle, and followed to the interface along any field there.", "check_against_measurements": {"summary": "The barriers were compared with published measurements on 249 pairs, whatever face was measured and with a pair's two barriers related by its measured gap, and were 0.45 eV off for electrons and 0.53 for holes (root mean square), with the largest misses on wide gaps. Their differences between two substrates under one metal beat predicting none, though for electrons only narrowly without the gaps of over 5 eV, but those between two metals on one substrate didn't: they were 0.44 eV off against 0.38, though 70% of those measured at 0.2 eV or more had the right sign. The works were compared with those of 62 pairs, mostly from liquid drops on ceramics or glass and then raised by 28% (the median by which the solid metals' calculated surface energies exceed their liquids' measured surface tensions), and were 0.76 J/m² too high on average, most of all on nitrides, SiC and diamond, and their differences were worse than predicting none (1.04 against 0.54 J/m²). The dipole is unchecked. Where two metals' barriers were calculated to differ by 0.65 eV or more, the measured difference was typically a third of that, so a ranking of metals is the calculation's, and may not hold in real contacts. The 25 electron barriers that were calculated at 0.6 eV or less, with 1.5 eV or more for holes, were 0.5 eV too low on average. About a fifth of the library was added after this comparison: most of its magnets, ordered alloys and semimetals, every crystal of over 24 atoms, and those with Pr, Nd or a noble gas. Eleven electron barriers with those metals, seven of them Cr's, were then 0.77 eV off, or 0.43 without Cr on BN, which was 2.2 eV too low. Three more were stopped unfinished.", "properties": {"electron barrier": {"bar": "missed, with an error in a change of substrate of 0.63 eV, against a bar of 0.40 and 1.31 for predicting no change", "least_change_taken_as_resolved": "0.65 eV"}, "hole barrier": {"bar": "missed, with an error in a change of substrate of 0.80 eV, against a bar of 0.40 and 1.71 for predicting no change", "least_change_taken_as_resolved": "0.8 eV"}}, "failed": {"a barrier's change between two metals on one substrate": "an error of 0.44 eV, against a bar of 0.40 and 0.38 for predicting no change", "work of separation": "an error in a change of 1.04 J/m², against a bar of 0.45 and 0.54 for predicting no change"}}, "known_limit": "Against measurements of liquid metals on crystals with a gap, this method's works of separation did worse than predicting no change. They are those of ideal, clean faces, and can be many times the measured ones, above all on diamond, SiC and nitrides.", "warnings": ["Nothing tests how far the two crystals would react in time, or whether this interface could be grown. Other faces, endings or oxygen contents can give very different values."], "caution": "Some of these results are doubtful; see the notes after them.", "substrate": {"formula": "CaMg2As2", "space_group": "P-3m1", "lattice_lengths_A": [4.335, 4.335, 7.099], "face": "(0001)", "cells_in_the_ending": 1, "outer_planes_before_relaxing": "Mg, As at 0.8 Å, Ca at 2.6 Å", "on_the_relaxed_bare_face": "each element's outermost atom lies at a depth of 0.0 Å for Mg, 0.6 Å for As and 2.5 Å for Ca", "hse06_gap_eV": 1.84, "r2scan_rvv10_gap_without_spin_orbit_coupling_eV": 1.64, "spin_orbit_coupling_included": true, "bare_ionisation_energy_eV": 3.96, "bare_electron_affinity_eV": 2.12}, "film": {"formula": "Bi", "space_group": "R-3m", "lattice_lengths_A": [4.524, 4.524, 12.052], "face": "(0001)", "cells_in_the_ending": 1, "outer_planes_before_relaxing": "Bi, Bi at 1.6 Å", "note": "The lattice lengths are the unstrained crystal's, and the bare levels the strained film's.", "bare_work_function_eV": 3.83}, "fit": "1 cell of Bi(0001) on 1 of CaMg₂As₂(0001), with [2-1-10] along [11-20], in 16.3 Å² and 21 atoms; the film is strained by −4.2% and −4.2% in the plane and +6.4% along its normal", "values": {"electron_barrier_eV": 1.62, "hole_barrier_eV": 0.22, "work_of_separation_J_per_m2": 0.45, "shortest_distance_across_A": 3.06, "interface_dipole_eV": 0.09}, "standard_errors": {}, "definitions": {"electron_barrier_eV": "The substrate's conduction edge less the Fermi level.", "hole_barrier_eV": "The Fermi level less the substrate's valence edge.", "work_of_separation_J_per_m2": "The energy to part the interface into two relaxed slabs, with the film still strained.", "shortest_distance_across_A": "The shortest distance between an atom of the substrate and one of the film.", "interface_dipole_eV": "How far joining raises the film's levels against the substrate's, from where a common vacuum level puts them."}, "search": ["the learned potential PET-MAD, with D3's dispersion, relaxed 32 placings, and has a work of separation of 0.58 J/m² for this one", "CaMg₂As₂ ends, before relaxing and in one cell of its face, in Mg, As at 0.8 Å, Ca at 2.6 Å", "Bi ends, before relaxing and in one cell of its face, in Bi, Bi at 1.6 Å"], "other_endings": [], "bonding": "shortest distance across 3.06 Å (Bi–Mg, the film's atom first); contacts within 1.17 times their covalent radii and 0.7 Å of both atoms' shortest: Bi–Mg 6.1 per nm² at 3.06 Å", "structure": {"cell_A": [[4.335, 0.0, 0.0], [-2.168, 3.755, 0.0], [0.0, 0.0, 46.08]], "symbols": "Mg As Ca As Mg Mg As Ca As Mg Mg As Ca As Mg Bi Bi Bi Bi Bi Bi", "substrate_atoms": 15, "positions_from_the_learned_potential_A": [[2.16, 1.26, 6.78], [-0.0, 2.51, 7.4], [0.0, 0.0, 9.23], [2.17, 1.25, 10.98], [0.0, 2.5, 11.8], [2.17, 1.25, 13.7], [0.0, 2.5, 14.52], [0.0, 0.0, 16.3], [2.17, 1.25, 18.08], [0.0, 2.5, 18.9], [2.17, 1.25, 20.8], [0.0, 2.5, 21.6], [2.17, 3.75, 23.38], [2.17, 1.25, 25.15], [-0.0, 2.5, 25.86], [2.15, 1.24, 39.3], [2.15, 3.74, 37.6], [-0.01, 2.49, 34.91], [2.16, 1.24, 33.23], [2.15, 3.75, 30.57], [-0.01, 2.5, 28.92]], "relaxed_positions_A": [[2.16, 1.26, 6.78], [-0.0, 2.51, 7.4], [0.0, 0.0, 9.23], [2.17, 1.25, 10.98], [0.0, 2.5, 11.8], [2.17, 1.25, 13.7], [0.0, 2.5, 14.52], [0.0, 0.0, 16.3], [2.17, 1.25, 18.08], [0.0, 2.5, 18.9], [2.17, 1.25, 20.8], [-0.0, 2.5, 21.62], [2.17, 3.75, 23.38], [2.17, 1.25, 25.19], [0.0, 2.5, 25.85], [2.12, 1.25, 39.33], [2.12, 3.76, 37.64], [-0.04, 2.51, 34.95], [2.14, 1.25, 33.25], [2.17, 3.74, 30.59], [0.0, 2.49, 28.91]], "largest_force_eV_per_A": 0.018}, "notes_on_the_results": {"warnings": ["Bi has few states at its Fermi level, which its faces, strain or doping can therefore move, and it's calculated without spin–orbit coupling."]}, "run_times": ["structure search with the learned potential PET-MAD and D3 (21 atoms): 43 s on 16 vCPUs (AMD EPYC).", "r²SCAN+rVV10 potentials and edges of a bulk crystal in our DFT code (5 atoms): 8 s on 16 vCPUs (AMD EPYC).", "HSE06 band edges of a bulk crystal in our DFT code (5 atoms): 8 s on 16 vCPUs (AMD EPYC).", "r²SCAN+rVV10 relaxation of a slab in our DFT code, 3 runs (6 to 21 atoms): 12 to 33 s each on 16 vCPUs (AMD EPYC).", "r²SCAN+rVV10 single point of a slab in our DFT code, 3 runs (6 to 21 atoms): 12 to 157 s each on 16 vCPUs (AMD EPYC)."]}